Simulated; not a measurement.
{"formula": "CaAu2(SO4)4", "space_group": "C2/m", "property": "elastic stiffness", "method": {"name": "r²SCAN, from the stresses under strains of about 1% with the atoms relaxed, at 0 K", "program": "dft", "known_error": "In our tests of r²SCAN on semiconductors and insulators without moments, the bulk modulus was typically 6% from the measured one (167 crystals), and the shear modulus 4%, mostly too high (57)."}, "notes": ["The constants are the independent ones, in Voigt's notation, with x along a and y in the plane of a and b.", "The first three moduli are a polycrystal's, as Hill's means of Reuss's and Voigt's bounds, and they give the sound speeds and the Debye temperature. The hydrostatic bulk modulus is a single crystal's, in the limit of zero pressure. The minimum conductivity is Cahill's estimate of what vibrations alone would carry in the same solid fully disordered, at high temperature, and isn't the crystal's.", "An elastically stable crystal can still have unstable vibrations.", "The values leave out spin–orbit coupling.", "The remaining notes are on the crystal's structure and ground state.", "In our tests on compounds of Rh, Ir, Pd, Pt or Au with oxygen or a halogen, the gap in r²SCAN was typically 30 to 50% narrower than HSE06's, which may itself be too wide."], "caution": "Some of these results are doubtful; see the notes after them.", "values": {"bulk_modulus_GPa": 28.9, "shear_modulus_GPa": 18.4, "young_modulus_GPa": 45.6, "poisson_ratio": 0.24, "elastically_stable": true, "elastic_constants_GPa": {"C11": 53.8, "C12": 8.3, "C13": 1.8, "C22": 124, "C23": 27.2, "C33": 58.9, "C44": 16.9, "C55": 12.2, "C66": 11.2, "C15": 8.0, "C25": 5.2, "C35": 7.3, "C46": 2.4}, "density_g_per_cm3": 4.12, "hydrostatic_bulk_modulus_GPa": 23.3, "bulk_modulus_bounds_GPa": [23.3, 34.6], "shear_modulus_bounds_GPa": [15.5, 21.4], "universal_anisotropy_index": 2.4, "bulk_over_shear_modulus": 1.57, "young_moduli_along_x_y_z_GPa": [48.0, 110, 49.4], "linear_compressibilities_along_x_y_z_per_TPa": [21.3, 3.83, 17.8], "longitudinal_sound_speed_km_per_s": 3.6, "transverse_sound_speed_km_per_s": 2.11, "mean_sound_speed_km_per_s": 2.34, "debye_temperature_K": 287, "minimum_lattice_thermal_conductivity_W_per_m_K": 0.74}, "structure": {"cell": {"a": 9.098, "b": 8.933, "c": 8.687, "beta": 110.86}, "sites": [["Ca", "2a", 0, 0, 0], ["Au", "2c", 0, 0, 0.5], ["Au", "2d", 0, 0.5, 0.5], ["S", "8j", 0.1634, 0.2493, 0.7411], ["O", "8j", 0.0168, 0.3479, 0.674], ["O", "8j", 0.1378, 0.1576, 0.8654], ["O", "8j", 0.1691, 0.1527, 0.5972], ["O", "8j", 0.1956, 0.1615, 0.2105]], "relaxed_in": "r²SCAN", "starting_structure": "a guess, made by putting other elements into another crystal's structure, and relaxing or resizing it with learned potentials"}, "ground_state": {"method": "r²SCAN", "program": "dft", "energy_above_hull_meV_per_atom": 0, "magnetic_order": "none"}, "notes_on_the_results": {"notes": ["The crystal is so anisotropic that its polycrystal's moduli are only a rough guide."]}, "run_times": {"this_property": ["r²SCAN relaxation in a fixed cell for the elastic constants, 9 runs (23 atoms, 64 k-points): from 12 s (2 steps) to 30 s (6 steps) on 16 vCPUs (AMD EPYC), summing to 3.5 min."]}}